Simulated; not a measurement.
{"material": "P-3m1 Sb₂Te(0001) on I4/mmm Bi₂O₂Se(103)", "family": "metals on semiconductors and insulators", "design": {"substrate": "Bi2O2Se", "film": "Sb2Te", "fit": 1}, "method": "One abrupt interface between two stoichiometric slabs in vacuum, at 0 K, with the film strained to the substrate. Indices are on the axes of each space group's standard setting. Each crystal was relaxed beforehand in r²SCAN+rVV10 in VASP. The learned potential PET-MAD ranked its faces and endings, and with D3 chose the arrangement, and but for magnetic metals and some other magnets set the film's thinning and inner displacements and each slab's far face, which DFT holds as they are. r²SCAN+rVV10 in our DFT code (PAW, 480 eV, dipole correction) relaxed up to 6 Å on each side of the interface, and the same atoms of each slab alone, for up to three pairs of endings. The values are those of the pair with the highest work of separation less the cost of its two cuts, which is the potential's less what the bare slabs gain in DFT. Band edges are those of the unstrained bulk crystals in HSE06, plus any spin–orbit shift, lined up by the atoms' potentials in each slab's middle, and followed to the interface along any field there. The spin–orbit shifts of Bi₂O₂Se are HSE06's own, on that build. They're how far the whole zone's edges move, against the mean potential, when the coupling is turned on.", "check_against_measurements": {"summary": "The barriers were compared with published measurements on 249 pairs, whatever face was measured and with a pair's two barriers related by its measured gap, and were 0.45 eV off for electrons and 0.53 for holes (root mean square), with the largest misses on wide gaps. Their differences between two substrates under one metal beat predicting none, though for electrons only narrowly without the gaps of over 5 eV, but those between two metals on one substrate didn't: they were 0.44 eV off against 0.38, though 70% of those measured at 0.2 eV or more had the right sign. The works were compared with those of 62 pairs, mostly from liquid drops on ceramics or glass and then raised by 28% (the median by which the solid metals' calculated surface energies exceed their liquids' measured surface tensions), and were 0.76 J/m² too high on average, most of all on nitrides, SiC and diamond, and their differences were worse than predicting none (1.04 against 0.54 J/m²). The dipole is unchecked. Where two metals' barriers were calculated to differ by 0.65 eV or more, the measured difference was typically a third of that, so a ranking of metals is the calculation's, and may not hold in real contacts. The 25 electron barriers that were calculated at 0.6 eV or less, with 1.5 eV or more for holes, were 0.5 eV too low on average. About a fifth of the library was added after this comparison: most of its magnets, ordered alloys and semimetals, every crystal of over 24 atoms, and those with Pr, Nd or a noble gas. Eleven electron barriers with those metals, seven of them Cr's, were then 0.77 eV off, or 0.43 without Cr on BN, which was 2.2 eV too low. Three more were stopped unfinished.", "properties": {"electron barrier": {"bar": "missed, with an error in a change of substrate of 0.63 eV, against a bar of 0.40 and 1.31 for predicting no change", "least_change_taken_as_resolved": "0.65 eV"}, "hole barrier": {"bar": "missed, with an error in a change of substrate of 0.80 eV, against a bar of 0.40 and 1.71 for predicting no change", "least_change_taken_as_resolved": "0.8 eV"}}, "failed": {"a barrier's change between two metals on one substrate": "an error of 0.44 eV, against a bar of 0.40 and 0.38 for predicting no change", "work of separation": "an error in a change of 1.04 J/m², against a bar of 0.45 and 0.54 for predicting no change"}}, "known_limit": "Against measurements of liquid metals on crystals with a gap, this method's works of separation did worse than predicting no change. They are those of ideal, clean faces, and can be many times the measured ones, above all on diamond, SiC and nitrides. Our DFT code often warns that a k-mesh, which is shifted off Γ, lacks the crystal's symmetry. For 107 bulk crystals with that warning, the HSE06 gaps were within 0.1 eV of VASP's. Its effect on the slabs is untested.", "warnings": ["Nothing tests how far the two crystals would react in time, or whether this interface could be grown. Other faces, endings or oxygen contents can give very different values."], "caution": "Some of these results are doubtful; see the notes after them.", "substrate": {"formula": "Bi2O2Se", "space_group": "I4/mmm", "lattice_lengths_A": [3.884, 3.884, 12.224], "face": "(103)", "cells_in_the_ending": 1, "outer_planes_before_relaxing": "O, BiSe at 0.6 Å, Bi at 0.9 Å, O at 1.4 Å", "on_the_relaxed_bare_face": "each element's outermost atom lies at a depth of 0.0 Å for O, 0.6 Å for Bi and 0.8 Å for Se", "hse06_gap_eV": 0.86, "r2scan_rvv10_gap_without_spin_orbit_coupling_eV": 0.85, "spin_orbit_coupling_included": true, "bare_ionisation_energy_eV": 5.47, "bare_electron_affinity_eV": 4.61}, "film": {"formula": "Sb2Te", "space_group": "P-3m1", "lattice_lengths_A": [4.316, 4.316, 17.768], "face": "(0001)", "cells_in_the_ending": 1, "outer_planes_before_relaxing": "Sb, Sb at 1.5 Å", "on_the_relaxed_bare_face": "each element's outermost atom lies at a depth of 0.0 Å for Sb and 7.9 Å for Te", "note": "The lattice lengths are the unstrained crystal's, and the bare levels the strained film's.", "bare_work_function_eV": 4.44}, "fit": "6 cells of Sb₂Te(0001) on 3 of Bi₂O₂Se(103), with [1-210] along [3-1-1], in 98.4 Å² and 174 atoms; the film is strained by +2.9% and −1.2% in the plane and −1.0% along its normal", "values": {"electron_barrier_eV": null, "hole_barrier_eV": null, "work_of_separation_J_per_m2": 0.43, "shortest_distance_across_A": 3.15, "interface_dipole_eV": null}, "standard_errors": {"electron_barrier_eV": null, "hole_barrier_eV": null, "interface_dipole_eV": null}, "definitions": {"electron_barrier_eV": "The substrate's conduction edge less the Fermi level.", "hole_barrier_eV": "The Fermi level less the substrate's valence edge.", "work_of_separation_J_per_m2": "The energy to part the interface into two relaxed slabs, with the film still strained.", "shortest_distance_across_A": "The shortest distance between an atom of the substrate and one of the film.", "interface_dipole_eV": "How far joining raises the film's levels against the substrate's, from where a common vacuum level puts them.", "standard_errors": "Rough allowances for tied endings, a field in a slab, charge in r²SCAN's bands or a semimetal's gap on the k-mesh. They aren't statistical, and leave out the method's own error."}, "search": ["the learned potential PET-MAD, with D3's dispersion, relaxed 32 placings of 2 pairs of endings, and has a work of separation of 0.46 J/m² for this one", "Bi₂O₂Se ends, before relaxing and in one cell of its face, in O, BiSe at 0.6 Å, Bi at 0.9 Å, O at 1.4 Å", "Sb₂Te ends, before relaxing and in one cell of its face, in Sb, Sb at 1.5 Å"], "other_endings": null, "bonding": "shortest distance across 3.15 Å (Sb–O, the film's atom first); contacts within 1.17 times their covalent radii and 0.7 Å of both atoms' shortest: Sb–Bi 1.0 per nm² at 3.30 Å", "structure": {"cell_A": [[1.942, 8.444, 0.0], [-11.653, 0.0, 0.0], [0.0, 0.0, 51.84]], "symbols": "O Bi Se Bi O O Bi Se Bi O O Bi Se Bi O O Bi Se Bi O O Bi Se Bi O O Bi Se Bi O O Bi Se Bi O O Bi Se Bi O O Bi Se Bi O O Bi Se Bi O O Bi Se Bi O O Bi Se Bi O O Bi Se Bi O O Bi Se Bi O O Bi Se Bi O O Bi Se Bi O O Bi Se Bi O O Bi Se Bi O O Bi Se Bi O O Bi Se Bi O O Bi Se Bi O O Bi Se Bi O O Bi Se Bi O O Bi Se Bi O Te Sb Te Sb Te Sb Sb Sb Sb Te Sb Te Sb Te Sb Sb Sb Sb Te Sb Te Sb Te Sb Sb Sb Sb Te Sb Te Sb Te Sb Sb Sb Sb Te Sb Te Sb Te Sb Sb Sb Sb Te Sb Te Sb Te Sb Sb Sb Sb", "substrate_atoms": 120, "positions_from_the_learned_potential_A": [[-5.86, 6.69, 6.8], [-5.85, 4.45, 7.33], [-7.78, 1.99, 7.59], [-7.85, 7.52, 7.63], [-7.79, 5.38, 8.14], [-5.84, 4.14, 9.52], [-5.83, 1.85, 9.93], [-5.8, 7.63, 10.16], [-7.78, 4.98, 10.48], [-7.78, 2.8, 10.95], [-5.83, 1.41, 12.31], [-7.77, 7.6, 12.84], [-5.83, 4.96, 13.01], [-7.77, 2.32, 13.18], [-7.77, 0.07, 13.72], [-7.77, 7.17, 15.12], [-7.77, 4.92, 15.66], [-5.83, 2.28, 15.82], [-5.83, 8.08, 15.99], [-5.83, 5.83, 16.53], [-7.77, 4.49, 17.93], [-7.77, 2.24, 18.47], [-7.77, 8.04, 18.64], [-5.83, 5.4, 18.8], [-5.83, 3.15, 19.34], [-7.77, 1.81, 20.74], [-5.83, 8.0, 21.28], [-7.77, 5.36, 21.45], [-5.83, 2.72, 21.61], [-5.83, 0.47, 22.15], [-5.84, 7.54, 23.52], [-5.8, 5.33, 23.99], [-7.82, 2.66, 24.25], [-5.78, 0.04, 24.51], [-7.76, 6.2, 24.92], [-5.81, 4.92, 26.28], [-5.74, 2.75, 26.85], [-5.83, 8.3, 26.94], [-7.73, 5.89, 27.12], [-7.74, 3.62, 27.67], [-1.97, 6.69, 6.8], [-1.97, 4.45, 7.33], [-3.9, 1.99, 7.59], [-3.96, 7.52, 7.63], [-3.9, 5.38, 8.14], [-1.95, 4.14, 9.52], [-1.95, 1.85, 9.93], [-1.92, 7.63, 10.16], [-3.9, 4.98, 10.48], [-3.89, 2.8, 10.95], [-1.94, 1.41, 12.31], [-3.88, 7.6, 12.84], [-1.94, 4.96, 13.01], [-3.88, 2.32, 13.18], [-3.88, 0.07, 13.72], [-3.88, 7.17, 15.12], [-3.88, 4.92, 15.66], [-1.94, 2.28, 15.82], [-1.94, 8.08, 15.99], [-1.94, 5.83, 16.53], [-3.88, 4.49, 17.93], [-3.88, 2.24, 18.47], [-3.88, 8.04, 18.64], [-1.94, 5.4, 18.8], [-1.94, 3.15, 19.34], [-3.88, 1.81, 20.74], [-1.94, 8.0, 21.28], [-3.88, 5.36, 21.45], [-1.94, 2.72, 21.61], [-1.94, 0.47, 22.15], [-1.93, 7.54, 23.52], [-1.91, 5.32, 24.0], [-3.91, 2.65, 24.26], [-1.94, 0.04, 24.49], [-3.87, 6.18, 24.89], [-1.9, 4.88, 26.31], [-1.81, 2.77, 26.89], [-1.97, 8.33, 26.87], [-3.87, 5.84, 27.1], [-3.9, 3.61, 27.64], [-9.74, 6.69, 6.8], [-9.73, 4.45, 7.33], [-0.01, 1.99, 7.59], [-0.08, 7.52, 7.63], [-0.02, 5.38, 8.14], [-9.72, 4.14, 9.52], [-9.72, 1.85, 9.93], [-9.69, 7.63, 10.16], [-0.01, 4.98, 10.48], [-0.01, 2.8, 10.95], [-9.71, 1.41, 12.31], [-0.0, 7.6, 12.84], [-9.71, 4.96, 13.01], [-0.0, 2.32, 13.18], [-0.0, 0.07, 13.72], [-0.0, 7.17, 15.12], [-0.0, 4.92, 15.66], [-9.71, 2.28, 15.82], [-9.71, 8.08, 15.99], [-9.71, 5.83, 16.53], [-0.0, 4.49, 17.93], [-0.0, 2.24, 18.47], [-0.0, 8.04, 18.64], [-9.71, 5.4, 18.8], [-9.71, 3.15, 19.34], [-0.0, 1.81, 20.74], [-9.71, 8.0, 21.28], [0.0, 5.36, 21.45], [-9.71, 2.72, 21.61], [-9.71, 0.47, 22.15], [-9.7, 7.54, 23.53], [-9.69, 5.35, 23.99], [-0.06, 2.65, 24.33], [-9.67, 0.03, 24.48], [0.01, 6.19, 24.93], [-9.68, 4.92, 26.28], [-9.58, 2.76, 26.81], [-9.76, 8.24, 27.01], [0.07, 5.84, 27.14], [0.13, 3.57, 27.7], [-7.85, 0.19, 45.04], [-3.42, 8.2, 43.38], [-6.12, 2.14, 41.43], [-7.85, 0.33, 39.53], [-3.43, 8.32, 37.86], [-6.13, 2.18, 35.34], [-7.85, 0.34, 33.84], [-3.39, 8.35, 31.57], [-6.12, 2.26, 30.1], [1.54, 7.22, 45.04], [-7.63, 6.79, 43.38], [-10.33, 0.73, 41.43], [1.53, 7.37, 39.53], [-7.64, 6.91, 37.86], [-10.33, 0.77, 35.34], [1.54, 7.37, 33.85], [-7.67, 7.01, 31.51], [-10.34, 0.9, 29.88], [-2.67, 5.82, 45.04], [-0.19, 5.38, 43.38], [-0.94, 7.77, 41.43], [-2.67, 5.96, 39.53], [-0.19, 5.5, 37.86], [-0.95, 7.8, 35.34], [-2.68, 5.95, 33.85], [-0.19, 5.57, 31.61], [-0.94, 7.93, 30.03], [-6.88, 4.41, 45.04], [-4.4, 3.98, 43.38], [-5.15, 6.36, 41.43], [-6.88, 4.55, 39.53], [-4.4, 4.09, 37.86], [-5.15, 6.4, 35.34], [-6.9, 4.55, 33.83], [-4.42, 4.1, 31.63], [-5.16, 6.47, 30.16], [0.57, 3.0, 45.04], [-8.6, 2.57, 43.38], [-9.36, 4.95, 41.43], [0.56, 3.14, 39.53], [-8.61, 2.69, 37.86], [-9.36, 4.99, 35.34], [0.56, 3.15, 33.83], [-8.61, 2.71, 31.53], [-9.4, 5.11, 30.13], [-3.64, 1.59, 45.04], [-1.16, 1.16, 43.38], [-1.91, 3.55, 41.43], [-3.64, 1.74, 39.53], [-1.16, 1.28, 37.86], [-1.92, 3.58, 35.34], [-3.65, 1.73, 33.84], [-1.1, 1.33, 31.5], [-1.94, 3.73, 30.12]], "relaxed_positions_A": [[-5.86, 6.69, 6.8], [-5.85, 4.45, 7.33], [-7.78, 1.99, 7.59], [-7.85, 7.52, 7.63], [-7.79, 5.38, 8.14], [-5.84, 4.14, 9.52], [-5.83, 1.85, 9.93], [-5.8, 7.63, 10.16], [-7.78, 4.98, 10.48], [-7.78, 2.8, 10.95], [-5.83, 1.41, 12.31], [-7.77, 7.6, 12.84], [-5.83, 4.96, 13.01], [-7.77, 2.32, 13.18], [-7.77, 0.07, 13.72], [-7.77, 7.17, 15.12], [-7.77, 4.92, 15.66], [-5.83, 2.28, 15.82], [-5.83, 8.08, 15.99], [-5.83, 5.83, 16.53], [-7.77, 4.49, 17.93], [-7.77, 2.24, 18.47], [-7.77, 8.04, 18.64], [-5.83, 5.4, 18.8], [-5.83, 3.15, 19.34], [-7.77, 1.81, 20.74], [-5.83, 8.0, 21.28], [-7.77, 5.36, 21.45], [-5.83, 2.72, 21.61], [-5.83, 0.47, 22.15], [-5.85, 7.53, 23.52], [-5.81, 5.34, 24.01], [-7.82, 2.66, 24.27], [-5.79, 0.04, 24.5], [-7.76, 6.2, 24.93], [-5.81, 4.93, 26.3], [-5.75, 2.77, 26.87], [-5.82, 8.29, 26.92], [-7.74, 5.91, 27.15], [-7.75, 3.62, 27.68], [-1.97, 6.69, 6.8], [-1.97, 4.45, 7.33], [-3.9, 1.99, 7.59], [-3.96, 7.52, 7.63], [-3.9, 5.38, 8.14], [-1.95, 4.14, 9.52], [-1.95, 1.85, 9.93], [-1.92, 7.63, 10.16], [-3.9, 4.98, 10.48], [-3.89, 2.8, 10.95], [-1.94, 1.41, 12.31], [-3.88, 7.6, 12.84], [-1.94, 4.96, 13.01], [-3.88, 2.32, 13.18], [-3.88, 0.07, 13.72], [-3.88, 7.17, 15.12], [-3.88, 4.92, 15.66], [-1.94, 2.28, 15.82], [-1.94, 8.08, 15.99], [-1.94, 5.83, 16.53], [-3.88, 4.49, 17.93], [-3.88, 2.24, 18.47], [-3.88, 8.04, 18.64], [-1.94, 5.4, 18.8], [-1.94, 3.15, 19.34], [-3.88, 1.81, 20.74], [-1.94, 8.0, 21.28], [-3.88, 5.36, 21.45], [-1.94, 2.72, 21.61], [-1.94, 0.47, 22.15], [-1.92, 7.54, 23.52], [-1.91, 5.33, 24.02], [-3.9, 2.65, 24.28], [-1.95, 0.04, 24.48], [-3.87, 6.19, 24.9], [-1.9, 4.89, 26.31], [-1.81, 2.79, 26.9], [-1.97, 8.31, 26.86], [-3.87, 5.85, 27.12], [-3.89, 3.6, 27.66], [-9.74, 6.69, 6.8], [-9.73, 4.45, 7.33], [-0.01, 1.99, 7.59], [-0.08, 7.52, 7.63], [-0.02, 5.38, 8.14], [-9.72, 4.14, 9.52], [-9.72, 1.85, 9.93], [-9.69, 7.63, 10.16], [-0.01, 4.98, 10.48], [-0.01, 2.8, 10.95], [-9.71, 1.41, 12.31], [0.0, 7.6, 12.84], [-9.71, 4.96, 13.01], [0.0, 2.32, 13.18], [0.0, 0.07, 13.72], [0.0, 7.17, 15.12], [0.0, 4.92, 15.66], [-9.71, 2.28, 15.82], [-9.71, 8.08, 15.99], [-9.71, 5.83, 16.53], [0.0, 4.49, 17.93], [0.0, 2.24, 18.47], [0.0, 8.04, 18.64], [-9.71, 5.4, 18.8], [-9.71, 3.15, 19.34], [0.0, 1.81, 20.74], [-9.71, 8.0, 21.28], [0.0, 5.36, 21.45], [-9.71, 2.72, 21.61], [-9.71, 0.47, 22.15], [-9.7, 7.54, 23.52], [-9.69, 5.36, 24.01], [-0.05, 2.66, 24.36], [-9.67, 0.03, 24.47], [0.01, 6.2, 24.94], [-9.69, 4.93, 26.29], [-9.6, 2.79, 26.82], [-9.75, 8.23, 26.99], [0.07, 5.88, 27.15], [0.12, 3.57, 27.72], [-7.82, 0.18, 45.11], [-3.4, 8.2, 43.46], [-6.1, 2.14, 41.51], [-7.83, 0.33, 39.61], [-3.4, 8.31, 37.93], [-6.1, 2.17, 35.41], [-7.84, 0.33, 33.9], [-3.4, 8.33, 31.58], [-6.13, 2.26, 30.11], [1.57, 7.22, 45.11], [-7.61, 6.79, 43.46], [-10.3, 0.73, 41.51], [1.56, 7.36, 39.61], [-7.61, 6.91, 37.93], [-10.31, 0.77, 35.41], [1.55, 7.36, 33.91], [-7.7, 7.01, 31.55], [-10.33, 0.9, 29.9], [-2.64, 5.81, 45.11], [-0.16, 5.38, 43.46], [-0.92, 7.77, 41.51], [-2.65, 5.96, 39.61], [-0.17, 5.5, 37.93], [-0.92, 7.8, 35.41], [-2.66, 5.95, 33.91], [-0.2, 5.57, 31.67], [-0.93, 7.91, 30.04], [-6.85, 4.41, 45.11], [-4.37, 3.98, 43.46], [-5.12, 6.36, 41.51], [-6.85, 4.55, 39.61], [-4.37, 4.09, 37.93], [-5.13, 6.4, 35.41], [-6.88, 4.54, 33.89], [-4.42, 4.09, 31.65], [-5.19, 6.46, 30.16], [0.6, 3.0, 45.11], [-8.58, 2.57, 43.46], [-9.33, 4.95, 41.51], [0.59, 3.14, 39.61], [-8.58, 2.68, 37.93], [-9.34, 4.99, 35.41], [0.58, 3.14, 33.89], [-8.62, 2.7, 31.55], [-9.43, 5.1, 30.13], [-3.61, 1.59, 45.11], [-1.13, 1.16, 43.46], [-1.89, 3.54, 41.51], [-3.62, 1.73, 39.61], [-1.14, 1.28, 37.93], [-1.89, 3.58, 35.41], [-3.63, 1.73, 33.9], [-1.1, 1.33, 31.51], [-1.95, 3.74, 30.14]], "largest_force_eV_per_A": 0.049}, "notes_on_the_results": {"warnings": ["Sb₂Te has few states at its Fermi level, which its faces, strain or doping can therefore move, and it's calculated without spin–orbit coupling. On this k-mesh its slab shows a gap of 0.10 eV, within which that level is unsure, and the standard errors allow half of it.", "The comparison with measurements had no search of the whole zone, and took every spin–orbit shift from r²SCAN, so it doesn't test how the edges of Bi₂O₂Se are found here."], "why_null": "Values of electron_barrier_eV, hole_barrier_eV, interface_dipole_eV and other_endings that aren't known to be sound are left out."}, "run_times": ["structure search with the learned potential PET-MAD and D3 (174 atoms): 626 s on 16 vCPUs (AMD EPYC).", "r²SCAN+rVV10 potentials and edges of a bulk crystal in our DFT code (5 atoms): 5 s on 16 vCPUs (AMD EPYC).", "HSE06 band edges of a bulk crystal in our DFT code (5 atoms): 6 s on 16 vCPUs (AMD EPYC).", "r²SCAN+rVV10 relaxation of a slab in our DFT code, 5 runs (54 to 174 atoms): 47 to 504 s each on 16 vCPUs (AMD EPYC).", "r²SCAN+rVV10 single point of a slab in our DFT code, 3 runs (120 to 174 atoms): 193 to 592 s each on 60 vCPUs (AMD EPYC, Intel Xeon).", "r²SCAN+rVV10 single point of a slab in our DFT code, 2 runs (54 atoms): 74 to 96 s each on 16 vCPUs (AMD EPYC, Intel Xeon).", "HSE06 band edges of Bi₂O₂Se, at listed points and over the zone, in our DFT code (5 atoms): 14 s on 16 vCPUs (AMD EPYC).", "HSE06 band edges of Bi₂O₂Se over the zone, without and with spin–orbit coupling, each started from r²SCAN, in our DFT code (5 atoms): 34 s on 16 vCPUs (Intel Xeon)."]}